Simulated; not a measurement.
{"material": "I4/mcm Mo₂B(211) on Pm-3m BaZrO₃(100)", "family": "metals on semiconductors and insulators", "design": {"substrate": "BaZrO3", "film": "Mo2B", "fit": 1}, "method": "One abrupt interface between two stoichiometric slabs in vacuum, at 0 K, with the film strained to the substrate. Indices are on the axes of each space group's standard setting. Each crystal was relaxed beforehand in r²SCAN+rVV10 in VASP. The learned potential PET-MAD ranked its faces and endings, and with D3 chose the arrangement, and but for magnetic metals and some other magnets set the film's thinning and inner displacements and each slab's far face, which DFT holds as they are. r²SCAN+rVV10 in our DFT code (PAW, 480 eV, dipole correction) relaxed up to 6 Å on each side of the interface, and the same atoms of each slab alone, for up to three pairs of endings. The values are those of the pair with the highest work of separation less the cost of its two cuts, which is the potential's less what the bare slabs gain in DFT. Band edges are those of the unstrained bulk crystals in HSE06, plus any spin–orbit shift from r²SCAN in VASP, lined up by the atoms' potentials in each slab's middle, and followed to the interface along any field there.", "check_against_measurements": {"summary": "The barriers were compared with published measurements on 249 pairs, whatever face was measured and with a pair's two barriers related by its measured gap, and were 0.45 eV off for electrons and 0.53 for holes (root mean square), with the largest misses on wide gaps. Their differences between two substrates under one metal beat predicting none, though for electrons only narrowly without the gaps of over 5 eV, but those between two metals on one substrate didn't: they were 0.44 eV off against 0.38, though 70% of those measured at 0.2 eV or more had the right sign. The works were compared with those of 62 pairs, mostly from liquid drops on ceramics or glass and then raised by 28% (the median by which the solid metals' calculated surface energies exceed their liquids' measured surface tensions), and were 0.76 J/m² too high on average, most of all on nitrides, SiC and diamond, and their differences were worse than predicting none (1.04 against 0.54 J/m²). The dipole is unchecked. Where two metals' barriers were calculated to differ by 0.65 eV or more, the measured difference was typically a third of that, so a ranking of metals is the calculation's, and may not hold in real contacts. The 25 electron barriers that were calculated at 0.6 eV or less, with 1.5 eV or more for holes, were 0.5 eV too low on average. About a fifth of the library was added after this comparison: most of its magnets, ordered alloys and semimetals, every crystal of over 24 atoms, and those with Pr, Nd or a noble gas. Eleven electron barriers with those metals, seven of them Cr's, were then 0.77 eV off, or 0.43 without Cr on BN, which was 2.2 eV too low. Three more were stopped unfinished.", "properties": {"electron barrier": {"bar": "missed, with an error in a change of substrate of 0.63 eV, against a bar of 0.40 and 1.31 for predicting no change", "least_change_taken_as_resolved": "0.65 eV"}, "hole barrier": {"bar": "missed, with an error in a change of substrate of 0.80 eV, against a bar of 0.40 and 1.71 for predicting no change", "least_change_taken_as_resolved": "0.8 eV"}}, "failed": {"a barrier's change between two metals on one substrate": "an error of 0.44 eV, against a bar of 0.40 and 0.38 for predicting no change", "work of separation": "an error in a change of 1.04 J/m², against a bar of 0.45 and 0.54 for predicting no change"}}, "known_limit": "Against measurements of liquid metals on crystals with a gap, this method's works of separation did worse than predicting no change. They are those of ideal, clean faces, and can be many times the measured ones, above all on diamond, SiC and nitrides.", "warnings": ["Nothing tests how far the two crystals would react in time, or whether this interface could be grown. Other faces, endings or oxygen contents can give very different values."], "substrate": {"formula": "BaZrO3", "space_group": "Pm-3m", "lattice_lengths_A": [4.195, 4.195, 4.195], "face": "(100)", "cells_in_the_ending": 1, "outer_planes_before_relaxing": "ZrO₂, BaO at 2.1 Å", "on_the_relaxed_bare_face": "each element's outermost atom lies at a depth of 0.0 Å for O, 0.0 Å for Zr and 1.9 Å for Ba", "hse06_gap_eV": 4.68, "r2scan_rvv10_gap_without_spin_orbit_coupling_eV": 3.74, "spin_orbit_coupling_included": true, "bare_ionisation_energy_eV": 6.45, "bare_electron_affinity_eV": 1.77}, "film": {"formula": "Mo2B", "space_group": "I4/mcm", "lattice_lengths_A": [5.533, 5.533, 4.753], "face": "(211)", "cells_in_the_ending": 1, "outer_planes_before_relaxing": "MoB, Mo₂ at 0.5 Å, MoB at 1.0 Å, MoB at 2.3 Å", "on_the_relaxed_bare_face": "each element's outermost atom lies at a depth of 0.0 Å for B and 0.2 Å for Mo", "note": "The lattice lengths are the unstrained crystal's, and the bare levels the strained film's.", "bare_work_function_eV": 4.71}, "fit": "2 cells of Mo₂B(211) on 4 of BaZrO₃(100), with [11-3] along [010], in 70.4 Å² and 172 atoms; the film is strained by +3.7% and +2.4% in the plane and −1.9% along its normal", "values": {"electron_barrier_eV": 1.19, "hole_barrier_eV": 3.49, "work_of_separation_J_per_m2": 1.87, "shortest_distance_across_A": 2.14, "interface_dipole_eV": 1.75}, "standard_errors": {}, "definitions": {"electron_barrier_eV": "The substrate's conduction edge less the Fermi level.", "hole_barrier_eV": "The Fermi level less the substrate's valence edge.", "work_of_separation_J_per_m2": "The energy to part the interface into two relaxed slabs, with the film still strained.", "shortest_distance_across_A": "The shortest distance between an atom of the substrate and one of the film.", "interface_dipole_eV": "How far joining raises the film's levels against the substrate's, from where a common vacuum level puts them."}, "search": ["the learned potential PET-MAD, with D3's dispersion, relaxed 32 placings of 2 pairs of endings, and has a work of separation of 1.94 J/m² for this one", "BaZrO₃ ends, before relaxing and in one cell of its face, in ZrO₂, BaO at 2.1 Å", "Mo₂B ends, before relaxing and in one cell of its face, in MoB, Mo₂ at 0.5 Å, MoB at 1.0 Å, MoB at 2.3 Å"], "other_endings": ["in the same DFT with BaZrO₃ ending in BaO, ZrO₂ at 2.1 Å, which ranks 0.64 J/m² behind: electron barrier 1.05 eV, hole barrier 3.63 eV, dipole +3.47 eV and work of separation 1.24 J/m², with a bare ionisation energy of 4.86 eV for BaZrO₃ and Mo–O nearest across (its joined cell's furthest atom, of Mo, moved 0.61 Å; less sure, for the start of a reaction or of mixing)"], "bonding": "shortest distance across 2.14 Å (Mo–O, the film's atom first); contacts within 1.17 times their covalent radii and 0.7 Å of both atoms' shortest: Mo–O 11.4 per nm² at 2.14–2.53 Å, B–Zr 5.7 per nm² at 2.36–2.99 Å, Mo–Zr 4.3 per nm² at 2.75–3.00 Å", "structure": {"cell_A": [[-8.389, 0.0, 0.0], [-4.195, -8.389, 0.0], [0.0, 0.0, 46.08]], "symbols": "Ba O Zr O O Ba O Zr O O Ba O Zr O O Ba O Zr O O Ba O Zr O O Ba O Zr O O Ba O Zr O O Ba O Zr O O Ba O Zr O O Ba O Zr O O Ba O Zr O O Ba O Zr O O Ba O Zr O O Ba O Zr O O Ba O Zr O O Ba O Zr O O Ba O Zr O O Ba O Zr O O Ba O Zr O O Ba O Zr O O B Mo Mo Mo Mo B B Mo Mo Mo Mo B B Mo Mo Mo Mo B B Mo Mo Mo Mo B B Mo Mo Mo Mo B B Mo Mo Mo Mo B B Mo Mo Mo Mo B B Mo Mo Mo Mo B B Mo Mo Mo Mo B B Mo Mo Mo Mo B B Mo Mo Mo Mo B B Mo Mo Mo Mo B", "substrate_atoms": 100, "positions_from_the_learned_potential_A": [[-8.38, -4.19, 7.08], [-6.3, -2.1, 6.93], [-6.29, -2.1, 8.97], [-8.39, -2.1, 8.99], [-6.29, -4.2, 8.99], [-8.39, -4.2, 11.14], [-6.29, -2.1, 11.12], [-6.29, -2.1, 13.21], [-8.39, -2.1, 13.21], [-6.29, -4.19, 13.21], [-8.39, -4.19, 15.31], [-6.29, -2.1, 15.31], [-6.29, -2.1, 17.4], [-8.39, -2.1, 17.4], [-6.29, -4.19, 17.4], [-8.39, -4.19, 19.5], [-6.29, -2.1, 19.5], [-6.26, -2.1, 21.58], [-8.38, -2.13, 21.68], [-6.31, -4.2, 21.65], [-8.37, -4.33, 23.64], [-5.95, -2.02, 23.71], [-6.21, -2.19, 25.79], [-8.24, -2.12, 25.16], [-6.04, -4.26, 25.76], [-4.19, -4.19, 7.08], [-2.11, -2.1, 6.93], [-2.1, -2.1, 8.97], [-4.2, -2.1, 8.99], [-2.1, -4.2, 8.99], [-4.19, -4.2, 11.14], [-2.1, -2.1, 11.12], [-2.1, -2.1, 13.21], [-4.19, -2.1, 13.21], [-2.1, -4.19, 13.21], [-4.19, -4.19, 15.31], [-2.1, -2.1, 15.31], [-2.1, -2.1, 17.4], [-4.19, -2.1, 17.4], [-2.1, -4.19, 17.4], [-4.19, -4.19, 19.5], [-2.1, -2.1, 19.5], [-2.1, -2.1, 21.57], [-4.19, -2.1, 21.46], [-10.46, -4.2, 21.63], [-4.21, -4.18, 23.61], [-2.35, -2.03, 23.67], [-1.76, -2.05, 25.63], [-4.19, -2.12, 26.45], [-2.33, -4.05, 25.73], [-8.38, -8.39, 7.08], [-6.3, -6.3, 6.93], [-6.29, -6.29, 8.97], [-8.39, -6.3, 8.99], [-2.1, -0.0, 8.99], [-4.19, -0.0, 11.14], [-6.29, -6.29, 11.12], [-6.29, -6.29, 13.21], [-8.39, -6.29, 13.21], [-2.1, 0.0, 13.21], [-4.19, 0.0, 15.31], [-6.29, -6.29, 15.31], [-6.29, -6.29, 17.4], [-8.39, -6.29, 17.4], [-2.1, 0.0, 17.4], [-4.19, 0.0, 19.5], [-6.29, -6.29, 19.5], [-6.31, -6.3, 21.59], [-8.4, -6.32, 21.52], [-2.05, -0.0, 21.59], [-8.39, -8.34, 23.71], [-6.56, -6.33, 23.7], [-6.31, -6.37, 25.86], [-8.54, -6.17, 26.05], [-2.25, -0.08, 25.87], [-12.58, -8.39, 7.08], [-10.5, -6.3, 6.93], [-10.49, -6.29, 8.97], [-4.2, -6.3, 8.99], [-6.29, -0.0, 8.99], [-8.39, -0.0, 11.14], [-10.49, -6.29, 11.12], [-10.49, -6.29, 13.21], [-4.19, -6.29, 13.21], [-6.29, 0.0, 13.21], [0.0, 0.0, 15.31], [-10.49, -6.29, 15.31], [-10.49, -6.29, 17.4], [-4.19, -6.29, 17.4], [-6.29, 0.0, 17.4], [0.0, 0.0, 19.5], [-10.49, -6.29, 19.5], [-10.48, -6.29, 21.58], [-4.2, -6.26, 21.65], [-10.52, -8.39, 21.61], [-12.55, -8.37, 23.52], [-10.35, -6.31, 23.72], [-10.82, -6.15, 25.8], [-4.3, -6.41, 25.16], [-10.49, -8.31, 26.22], [-9.49, -7.39, 39.15], [-5.49, -6.85, 38.94], [-10.98, -5.51, 38.85], [-8.24, -5.4, 38.71], [-11.56, -8.37, 38.55], [-9.86, -3.49, 38.63], [-7.16, -3.92, 37.13], [-9.55, -7.45, 36.93], [-6.67, -6.24, 36.8], [-3.83, -6.06, 36.73], [-9.42, -4.8, 36.42], [-7.55, -0.0, 36.26], [-5.08, -0.39, 35.03], [-5.22, -8.09, 34.86], [-10.75, -6.83, 34.57], [-8.0, -6.8, 34.54], [-7.26, -1.28, 34.2], [-9.36, -4.85, 34.02], [-7.22, -5.19, 32.95], [-5.11, -0.37, 32.77], [-8.6, -3.26, 32.41], [-3.74, -7.43, 32.39], [-9.26, -6.15, 32.08], [-7.31, -1.26, 31.94], [-11.19, -5.86, 30.79], [-7.18, -5.22, 30.54], [-10.63, -8.19, 30.25], [-9.88, -3.83, 30.17], [-4.99, -6.79, 30.04], [-9.31, -6.19, 29.79], [-6.76, -6.52, 28.5], [-11.29, -5.87, 28.61], [-8.41, -4.68, 28.17], [-7.61, -0.34, 27.99], [-9.07, -7.32, 27.8], [-4.98, -6.74, 27.88], [-3.2, -3.19, 39.15], [-7.59, -2.65, 38.94], [-4.68, -1.31, 38.85], [-1.95, -1.2, 38.71], [-5.27, -4.18, 38.55], [-7.76, -7.68, 38.63], [-5.06, -8.12, 37.13], [-3.26, -3.26, 36.93], [-8.77, -2.04, 36.8], [-5.93, -1.87, 36.73], [-3.13, -0.61, 36.42], [-5.45, -4.2, 36.26], [-2.98, -4.59, 35.03], [-7.32, -3.9, 34.86], [-4.46, -2.63, 34.57], [-1.71, -2.6, 34.54], [-5.17, -5.48, 34.2], [-3.07, -0.66, 34.02], [-0.92, -1.0, 32.95], [-3.02, -4.57, 32.77], [-6.51, -7.45, 32.4], [-5.83, -3.23, 32.39], [-2.97, -1.95, 32.05], [-5.22, -5.45, 31.93], [-4.9, -1.64, 30.75], [-0.87, -1.05, 30.57], [-4.34, -3.91, 30.26], [-7.8, -8.06, 30.13], [-7.06, -2.57, 30.02], [-2.99, -1.96, 29.72], [-8.94, -2.33, 28.41], [-4.92, -1.72, 28.46], [-1.96, -0.32, 28.11], [-5.71, -4.52, 28.08], [-2.9, -3.34, 27.79], [-7.19, -2.62, 27.91]], "relaxed_positions_A": [[-8.38, -4.19, 7.08], [-6.3, -2.1, 6.93], [-6.29, -2.1, 8.97], [-8.39, -2.1, 8.99], [-6.29, -4.2, 8.99], [-8.39, -4.2, 11.14], [-6.29, -2.1, 11.12], [-6.29, -2.1, 13.21], [-8.39, -2.1, 13.21], [-6.29, -4.19, 13.21], [-8.39, -4.19, 15.31], [-6.29, -2.1, 15.31], [-6.29, -2.1, 17.4], [-8.39, -2.1, 17.4], [-6.29, -4.19, 17.4], [-8.39, -4.19, 19.5], [-6.29, -2.1, 19.5], [-6.26, -2.1, 21.6], [-8.38, -2.14, 21.67], [-6.31, -4.2, 21.64], [-8.38, -4.34, 23.65], [-5.93, -2.03, 23.71], [-6.24, -2.2, 25.79], [-8.25, -2.16, 25.12], [-6.05, -4.26, 25.77], [-4.19, -4.19, 7.08], [-2.11, -2.1, 6.93], [-2.1, -2.1, 8.97], [-4.2, -2.1, 8.99], [-2.1, -4.2, 8.99], [-4.19, -4.2, 11.14], [-2.1, -2.1, 11.12], [-2.1, -2.1, 13.21], [-4.19, -2.1, 13.21], [-2.1, -4.19, 13.21], [-4.19, -4.19, 15.31], [-2.1, -2.1, 15.31], [-2.1, -2.1, 17.4], [-4.19, -2.1, 17.4], [-2.1, -4.19, 17.4], [-4.19, -4.19, 19.5], [-2.1, -2.1, 19.5], [-2.11, -2.1, 21.59], [-4.19, -2.11, 21.44], [-10.47, -4.2, 21.62], [-4.22, -4.19, 23.64], [-2.34, -2.04, 23.68], [-1.75, -2.06, 25.65], [-4.2, -2.13, 26.44], [-2.28, -4.09, 25.73], [-8.38, -8.39, 7.08], [-6.3, -6.3, 6.93], [-6.29, -6.29, 8.97], [-8.39, -6.3, 8.99], [-2.1, -0.0, 8.99], [-4.19, -0.0, 11.14], [-6.29, -6.29, 11.12], [-6.29, -6.29, 13.21], [-8.39, -6.29, 13.21], [-2.1, 0.0, 13.21], [-4.19, 0.0, 15.31], [-6.29, -6.29, 15.31], [-6.29, -6.29, 17.4], [-8.39, -6.29, 17.4], [-2.1, 0.0, 17.4], [-4.19, 0.0, 19.5], [-6.29, -6.29, 19.5], [-6.31, -6.31, 21.61], [-8.4, -6.32, 21.49], [-2.05, -0.01, 21.58], [-8.38, -8.35, 23.76], [-6.55, -6.33, 23.7], [-6.32, -6.37, 25.88], [-8.53, -6.34, 25.96], [-2.22, -0.09, 25.84], [-12.58, -8.39, 7.08], [-10.5, -6.3, 6.93], [-10.49, -6.29, 8.97], [-4.2, -6.3, 8.99], [-6.29, -0.0, 8.99], [-8.39, -0.0, 11.14], [-10.49, -6.29, 11.12], [-10.49, -6.29, 13.21], [-4.19, -6.29, 13.21], [-6.29, 0.0, 13.21], [0.0, 0.0, 15.31], [-10.49, -6.29, 15.31], [-10.49, -6.29, 17.4], [-4.19, -6.29, 17.4], [-6.29, 0.0, 17.4], [0.0, 0.0, 19.5], [-10.49, -6.29, 19.5], [-10.48, -6.3, 21.59], [-4.2, -6.27, 21.64], [-10.53, -8.39, 21.59], [-12.55, -8.38, 23.54], [-10.34, -6.33, 23.7], [-10.81, -6.2, 25.77], [-4.3, -6.39, 25.16], [-10.59, -8.34, 26.16], [-9.5, -7.32, 39.18], [-5.5, -6.78, 38.97], [-10.99, -5.45, 38.88], [-8.25, -5.34, 38.74], [-11.57, -8.31, 38.57], [-9.87, -3.42, 38.66], [-7.17, -3.86, 37.16], [-9.56, -7.39, 36.96], [-6.68, -6.17, 36.82], [-3.84, -6.0, 36.76], [-9.43, -4.74, 36.45], [-7.56, 0.06, 36.29], [-5.09, -0.33, 35.06], [-5.23, -8.03, 34.89], [-10.76, -6.77, 34.6], [-8.01, -6.74, 34.57], [-7.27, -1.22, 34.22], [-9.37, -4.79, 34.05], [-7.23, -5.13, 32.97], [-5.12, -0.31, 32.79], [-8.59, -3.17, 32.46], [-3.74, -7.4, 32.42], [-9.28, -6.07, 32.1], [-7.27, -1.21, 31.94], [-11.27, -5.8, 30.82], [-7.18, -5.17, 30.61], [-10.63, -8.11, 30.26], [-9.93, -3.77, 30.21], [-5.02, -6.72, 30.05], [-9.3, -6.13, 29.82], [-6.79, -6.47, 28.5], [-11.28, -5.81, 28.6], [-8.46, -4.6, 28.24], [-7.64, -0.29, 28.0], [-9.03, -7.25, 27.83], [-4.98, -6.67, 27.9], [-3.21, -3.13, 39.18], [-7.6, -2.59, 38.97], [-4.69, -1.25, 38.88], [-1.96, -1.14, 38.74], [-5.28, -4.11, 38.57], [-7.77, -7.62, 38.66], [-5.07, -8.05, 37.16], [-3.27, -3.19, 36.96], [-8.78, -1.98, 36.82], [-5.94, -1.8, 36.76], [-3.13, -0.55, 36.45], [-5.46, -4.14, 36.29], [-2.99, -4.53, 35.06], [-7.33, -3.83, 34.89], [-4.47, -2.57, 34.6], [-1.72, -2.54, 34.57], [-5.18, -5.41, 34.22], [-3.08, -0.6, 34.05], [-0.93, -0.93, 32.97], [-3.03, -4.5, 32.79], [-6.52, -7.36, 32.45], [-5.84, -3.2, 32.43], [-2.99, -1.86, 32.06], [-5.17, -5.41, 31.95], [-4.93, -1.59, 30.77], [-0.87, -1.0, 30.6], [-4.36, -3.87, 30.29], [-7.83, -8.02, 30.16], [-7.1, -2.51, 30.03], [-3.03, -1.92, 29.72], [-8.97, -2.27, 28.39], [-4.93, -1.66, 28.45], [-1.98, -0.26, 28.13], [-5.75, -4.46, 28.11], [-2.86, -3.35, 27.81], [-7.21, -2.55, 27.92]], "largest_force_eV_per_A": 0.069}, "run_times": ["structure search with the learned potential PET-MAD and D3 (172 atoms): 334 s on 16 vCPUs (AMD EPYC).", "r²SCAN+rVV10 potentials and edges of a bulk crystal in our DFT code (5 atoms): 5 s on 16 vCPUs (AMD EPYC).", "HSE06 band edges of a bulk crystal in our DFT code (5 atoms): 5 s on 16 vCPUs (AMD EPYC).", "r²SCAN+rVV10 relaxation of a slab in our DFT code, 5 runs (72 to 172 atoms): 36 to 657 s each on 16 vCPUs (AMD EPYC, Intel Xeon).", "r²SCAN+rVV10 single point of a slab in our DFT code, 5 runs (72 to 172 atoms): 46 to 628 s each on 16 vCPUs (AMD EPYC)."]}